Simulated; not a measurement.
{"formula": "Y2O2(SeO4)", "space_group": "I4_1/acd", "property": "Bader charges", "method": {"name": "r²SCAN, with Bader's analysis of the density", "program": "our DFT code", "known_error": "In our tests on over 100 crystals, our DFT code's and VASP's mean charges of an element differed by 0.01 e in the median, and by about 0.3 e at most, in perchlorates, where our DFT code's match a calculation with all the electrons."}, "notes": ["Sites are numbered by element in the order of the structure's list, and are given only where an element's atoms differ by 0.05 e or more.", "A Bader charge is not an oxidation state: in a salt it's usually smaller, and in an alloy it also counts how the atoms share the space.", "Our own script averages the atoms' charges, and gives any maximum of the density on a bond between two like atoms of a non-metal or metalloid to those atoms.", "The remaining notes are on the crystal's structure and ground state.", "The gap in r²SCAN is typically 20 to 30% too narrow, by our tests."], "structure": {"origin_choice": 2, "cell": {"a": 5.54, "c": 29.59}, "sites": [["Y", "16d", 0, 0.25, 0.0375], ["Se", "8a", 0, 0.25, 0.375], ["O", "16e", 0.2403, 0, 0.25], ["O", "32g", 0.1598, 0.0877, 0.8387]], "relaxed_in": "r²SCAN", "starting_structure": "a guess, made by putting other elements into another crystal's structure, and relaxing or resizing it with learned potentials"}, "values": {"mean_charges_e": {"Y": 2.27, "Se": 2.97, "O": -1.25}, "charges_of_unlike_sites_e": {"O1": -1.41, "O2": -1.17}, "mean_basin_volumes_Å3": {"Y": 12.5, "Se": 7.3, "O": 13.5}}, "ground_state": {"method": "r²SCAN", "program": "our DFT code", "energy_above_hull_meV_per_atom": 0, "magnetic_order": "none"}, "run_times": {"this_property": ["Our DFT code, r²SCAN single point with Bader charges (36 atoms, 100 k-points): 14 s on 16 vCPUs (AMD EPYC)."]}}